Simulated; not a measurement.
{"series": "Pairs of an interstitial Ga with a defect on a site of Ga in wurtzite GaN, at the charge +1", "what_changes": "the partner", "about": "These values are gathered from the members' own records, and the series may have further members that aren't given here. A pair of members is compared in the methods that have both. The methods disagree on it if two put it in opposite orders, each by more than any stated margin, and it's otherwise too close to tell if one is within that margin. Signs are counted likewise. A percentage is null where the mean size is within the margin. Agreement between methods doesn't show that they're right.", "quantities": [{"quantity": "the relaxation volume with the Fermi level tied to the conduction band's edge, in Å³", "methods_and_checks": ["Plane-wave PAW DFT, from supercells' stresses, with each method on its own lattice. Against measurements, and as a share of their mean size, HSE06 missed the volumes of 12 dopants in Si, Ge, GaAs and diamond by 20% on average, the pressure shifts of 16 levels in Si, Ge, GaAs and InP by 19%, and the traceless dipoles of 6 defects in Si and diamond by 26%, with every clear sign right. Most of those levels' shifts are largely the band's own. No other host was checked, and so no oxide or nitride."], "members": [{"member": "B on a site of Ga"}, {"member": "In on a site of Ga", "HSE06": 32.8, "DD-r²SCAN": 32.3, "r²SCAN": 32.9}]}]}